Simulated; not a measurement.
{"formula": "Cs3GdSb2O6", "space_group": "P-3m1", "property": "Bader charges", "method": {"name": "r²SCAN, with Bader's analysis of the density", "program": "our DFT code", "known_error": "In our tests on over 100 crystals, our DFT code's and VASP's mean charges of an element differed by 0.01 e in the median, and by about 0.3 e at most, in perchlorates, where our DFT code's match a calculation with all the electrons."}, "notes": ["A Bader charge is not an oxidation state: in a salt it's usually smaller, and in an alloy it also counts how the atoms share the space.", "Our own script averages the atoms' charges, and gives any maximum of the density on a bond between two like atoms of a non-metal or metalloid to those atoms.", "The values leave out spin–orbit coupling.", "The remaining notes are on the crystal's structure and ground state.", "The gap in r²SCAN is typically 20 to 30% too narrow, by our tests.", "r²SCAN can choose the wrong magnetic order, or give one to a crystal that really has none."], "caution": "The crystal's structure or ground state is in some doubt; see the notes after the results.", "structure": {"cell": {"a": 6.294, "c": 7.9}, "sites": [["Cs", "1a", 0, 0, 0], ["Cs", "2d", "1/3", "2/3", 0.3267], ["Gd", "1b", 0, 0, 0.5], ["Sb", "2d", "1/3", "2/3", 0.7822], ["O", "6i", 0.1749, 0.8251, 0.6692]], "relaxed_in": "r²SCAN", "starting_structure": "a guess, made by putting other elements into another crystal's structure, and relaxing or resizing it with learned potentials"}, "values": {"mean_charges_e": {"Cs": 0.82, "Gd": 2.22, "Sb": 1.7, "O": -1.35}, "mean_basin_volumes_Å3": {"Cs": 34.1, "Gd": 14.9, "Sb": 28.1, "O": 16.3}}, "ground_state": {"method": "r²SCAN", "program": "our DFT code", "energy_above_hull_meV_per_atom": 0, "magnetic_order": "ferromagnetic", "kind_of_order_is_decided_in_this_method": false}, "notes_on_the_results": {"notes": ["The remaining notes are on the crystal's structure and ground state.", "The magnetic order is undecided, since the lowest states are too close to rank with confidence.", "The gap depends on the order: in r²SCAN and on the same k-points, another state, with opposed spins and no net moment, has a gap that is 0.10 eV wider."]}, "run_times": {"this_property": ["Our DFT code, r²SCAN single point with Bader charges (12 atoms, 144 k-points, spin-polarised): 2.4 min on 4 vCPUs (Intel Xeon)."]}}